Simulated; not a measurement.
{"material": "amorphous Ge₂₂Se₇₈", "family": "chalcogenide glasses", "design": {"Ge": 22, "As": 0, "Sb": 0, "Si": 0, "Ga": 0, "chalcogens": {"Se": 100}}, "nominal_atomic_percent": {"Ge": 22, "Se": 78.0}, "method": "One small cell of this glass, which a learned potential quenched from the melt. r²SCAN-D3 in the DFT code relaxed the atoms without spin, in a cell whose volume the potential had set, and HSE06 was run on the result. A gap lies between a cell's highest filled and lowest empty levels at Γ. The gap without tail states leaves about four orbitals per hundred atoms out of each band. The formation energy is from the elements' crystals, with no correction. The quench is many orders of magnitude faster than any real melt's, and the glass has no hydrogen or pores, so a deposited film may be denser or lighter. This composition may crystallise or unmix when it is really melted. In tests r²SCAN-D3 lowered the potential's resting cells by 20 to 75 meV/atom, so the potential's structures are approximate.", "check_against_measurements": "None of these values has been checked against measurements.", "atoms_in_the_cell": {"Ge": 18, "Se": 63}, "shows_crystalline_order": false, "formation_energy_ev_per_atom": -0.119, "r2scan_gap_ev": 1.476, "r2scan_gap_without_tail_states_ev": 1.829, "hse06_gap_ev": 2.105, "hse06_gap_without_tail_states_ev": 2.465, "relaxation": {"converged": true, "steps": 17, "energy_change_ev": -1.707, "largest_force_left_ev_per_angstrom": 0.029}, "structure_from_the_learned_potential": {"cubic_cell_side_angstrom": 13.84, "positions_angstrom": {"Ge": [[12.438, 1.093, 2.693], [12.143, 7.741, 5.355], [3.222, 10.525, 0.141], [4.405, 3.044, 4.197], [2.086, 4.365, 2.602], [11.351, 9.172, 2.779], [2.691, 7.661, 12.165], [10.16, 12.293, 2.184], [0.155, 5.44, 0.432], [4.787, 8.625, 9.052], [11.008, 3.522, 1.429], [12.8, 1.654, 9.7], [4.657, 2.51, 7.626], [10.504, 12.517, 9.758], [5.939, 0.106, 5.39], [8.665, 12.9, 7.323], [2.029, 1.882, 9.693], [12.561, 6.881, 8.257]], "Se": [[8.163, 4.742, 11.087], [6.101, 2.306, 9.493], [1.203, 3.312, 0.667], [0.879, 6.403, 2.488], [3.874, 6.796, 10.273], [7.197, 8.222, 4.381], [2.34, 13.532, 12.458], [2.943, 9.833, 3.608], [0.441, 2.758, 11.197], [3.043, 12.037, 4.445], [2.782, 3.704, 8.399], [3.997, 7.152, 0.261], [12.041, 9.541, 0.539], [8.043, 0.96, 6.082], [11.561, 3.26, 8.409], [4.431, 4.66, 2.454], [0.837, 0.283, 2.492], [10.737, 10.376, 10.794], [8.594, 3.604, 1.513], [2.202, 11.05, 8.394], [9.275, 10.265, 2.99], [7.181, 6.762, 2.529], [6.685, 7.689, 7.912], [7.274, 1.578, 12.57], [11.006, 6.922, 3.454], [11.647, 5.346, 0.067], [10.755, 8.065, 7.258], [11.58, 1.399, 0.505], [0.579, 6.539, 12.201], [8.181, 13.48, 1.575], [3.906, 12.802, 0.193], [0.067, 8.356, 9.585], [1.53, 10.089, 1.765], [5.164, 9.2, 0.412], [7.25, 9.443, 11.381], [3.761, 0.691, 10.827], [5.579, 7.355, 5.865], [4.064, 0.362, 6.846], [11.205, 13.395, 4.008], [8.217, 13.148, 9.637], [8.166, 4.835, 3.448], [0.58, 0.486, 8.396], [11.769, 11.902, 0.451], [5.48, 10.538, 10.283], [0.838, 12.851, 4.476], [8.269, 13.35, 13.07], [5.357, 1.069, 3.291], [5.725, 3.839, 6.002], [11.815, 5.179, 9.762], [12.925, 9.796, 4.451], [9.174, 2.813, 11.942], [13.839, 10.263, 8.179], [7.752, 10.877, 6.467], [8.92, 9.298, 9.724], [2.171, 9.964, 11.94], [6.086, 11.605, 4.966], [11.635, 0.192, 11.178], [12.136, 3.322, 3.512], [13.741, 6.248, 6.289], [11.035, 12.582, 7.44], [3.374, 9.348, 7.274], [7.573, 4.069, 8.914], [2.049, 3.117, 4.622]]}}, "structure_relaxed_by_dft": {"cubic_cell_side_angstrom": 13.84, "positions_angstrom": {"Ge": [[12.56, 1.261, 2.619], [12.392, 7.433, 5.508], [3.281, 10.747, 13.818], [4.551, 3.31, 4.207], [2.248, 4.431, 2.557], [11.695, 9.099, 3.066], [2.706, 7.794, 12.097], [10.319, 12.259, 2.363], [0.279, 5.425, 0.417], [4.503, 8.728, 8.827], [11.055, 3.687, 1.476], [12.656, 1.508, 9.533], [4.774, 2.648, 7.658], [10.406, 12.386, 9.789], [6.078, 0.296, 5.241], [8.527, 12.918, 7.397], [1.825, 1.681, 9.304], [12.52, 6.547, 8.453]], "Se": [[7.828, 4.633, 11.626], [6.216, 2.287, 9.483], [1.329, 3.304, 0.675], [1.043, 6.469, 2.397], [3.646, 6.93, 10.108], [7.316, 8.377, 4.419], [2.334, 0.109, 12.386], [3.193, 10.096, 3.486], [0.384, 2.561, 10.968], [2.999, 12.315, 4.456], [2.749, 3.628, 8.351], [4.061, 7.412, 0.183], [11.925, 9.384, 0.719], [8.165, 1.008, 6.092], [11.061, 3.077, 8.655], [4.584, 4.817, 2.404], [0.87, 0.366, 2.308], [10.567, 10.343, 10.966], [8.653, 3.697, 1.714], [1.587, 10.975, 8.344], [9.782, 10.371, 3.644], [7.543, 6.93, 2.659], [5.948, 7.245, 7.621], [7.389, 1.428, 12.79], [11.148, 6.867, 3.575], [11.769, 5.46, 0.06], [10.806, 7.687, 7.253], [11.593, 1.571, 0.482], [0.84, 6.303, 12.129], [8.138, 12.987, 1.703], [4.024, 13.021, 13.673], [13.49, 8.185, 9.886], [1.744, 10.204, 1.707], [5.255, 9.419, 0.142], [7.135, 9.05, 11.146], [3.341, 0.062, 10.182], [5.25, 7.779, 5.443], [4.264, 0.479, 6.806], [11.311, 13.661, 4.011], [8.21, 13.259, 9.716], [8.251, 4.841, 3.672], [0.251, 0.642, 7.849], [11.935, 11.747, 0.671], [5.598, 10.441, 10.071], [0.764, 12.782, 4.257], [8.191, 13.166, 13.19], [5.575, 1.41, 3.24], [5.806, 4.049, 6.075], [11.597, 4.929, 9.966], [13.425, 9.418, 4.674], [9.258, 2.901, 12.268], [13.408, 9.854, 8.167], [6.941, 11.218, 6.818], [9.037, 9.04, 9.764], [2.076, 10.073, 11.887], [6.41, 11.87, 4.63], [11.895, 13.697, 11.054], [12.282, 3.467, 3.499], [13.837, 5.88, 6.57], [10.84, 12.344, 7.447], [3.16, 9.713, 7.121], [7.559, 4.239, 9.352], [2.205, 3.254, 4.61]]}}, "run_times": ["a learned potential's quench at 0.5 K/ps in LAMMPS, 4 melts to a run, 4 runs (400 atoms): 4,213 to 5,123 s each on 4 vCPUs (AMD EPYC, Intel Xeon).", "a learned potential's quench of 6 small cells in LAMMPS (81 atoms): 187 s on 4 vCPUs (AMD EPYC).", "r²SCAN-D3 relaxation, 6 runs (79 to 81 atoms): 133 to 459 s each on 16 vCPUs (AMD EPYC, Intel Xeon).", "r²SCAN-D3 single point, 6 runs (79 to 81 atoms): 9 to 28 s each on 16 vCPUs (AMD EPYC, Intel Xeon).", "HSE06 single point, 6 runs (79 to 81 atoms): 31 to 62 s each on 16 vCPUs (AMD EPYC, Intel Xeon)."]}